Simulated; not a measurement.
{"formula": "GdPtSbO6", "space_group": "P312", "property": "effective masses", "method": {"name": "r²SCAN without spin–orbit coupling or phonons, as the bare bands' conductivity masses, averaged over each edge's carriers at 300 K", "program": "The DFT code and BoltzTraP2 26.3.1", "known_error": "We have no test on magnets, whose masses depend strongly on the functional."}, "notes": ["A carrier's mass is the harmonic mean over directions.", "The distance to the next band is the least at one k-point, among the states within 0.1 eV of the edge.", "A density-of-states mass is that of one band with both spins which would hold as many carriers.", "The moments are held in their order, which a real crystal may have lost at 300 K. Another order, even of nearly the same energy, can halve or double a heavy mass.", "Coordinates of k are in the reciprocal axes of the conventional cell.", "The remaining notes are on the crystal's structure and ground state.", "The gap in r²SCAN is typically 20 to 30% too narrow, by our tests.", "r²SCAN can choose the wrong magnetic order, or give one to a crystal that really has none."], "caution": "The crystal's structure or ground state is in some doubt; see the notes after the results.", "values": {"electron_mass_mₑ": 2.9, "electron_masses_by_direction_mₑ": {"in the ab plane": 2.6, "along c": 3.6}, "electron_density_of_states_mass_mₑ": 2.9, "effective_density_of_conduction_states_at_300_K_per_cm3": 1.2e+20, "conduction_bottom_at": "near k = (0.33, 0.33, 0.3)", "distance_to_the_next_conduction_band_of_its_spin_eV": 0.24, "distance_to_the_conduction_bottom_of_the_other_spin_eV": 0.07, "hole_mass_mₑ": 2.9, "hole_masses_by_direction_mₑ": {"in the ab plane": 3.4, "along c": 2.3}, "hole_density_of_states_mass_mₑ": 6.3, "effective_density_of_valence_states_at_300_K_per_cm3": 4e+20, "valence_top_at": "M", "distance_to_the_next_valence_band_of_its_spin_eV": 0.15, "distance_to_the_valence_top_of_the_other_spin_eV": 0.04}, "structure": {"cell": {"a": 5.243, "c": 4.937}, "sites": [["Gd", "1a", 0, 0, 0], ["Pt", "1d", "1/3", "2/3", 0.5], ["Sb", "1f", "2/3", "1/3", 0.5], ["O", "6l", 0.3595, 0.0027, 0.2804]], "relaxed_in": "r²SCAN", "starting_structure": "a guess, made by putting other elements into another crystal's structure, and relaxing or resizing it with learned potentials"}, "ground_state": {"method": "r²SCAN", "program": "dft", "energy_above_hull_meV_per_atom": 0, "magnetic_order": "ferromagnetic", "kind_of_order_is_decided_in_this_method": false}, "notes_on_the_results": {"notes": ["The remaining notes are on the crystal's structure and ground state.", "The magnetic order is undecided, since the lowest states are too close to rank with confidence.", "The gap depends on the order: in r²SCAN and on the same k-points, another state, with opposed spins and no net moment, has a gap that is 0.06 eV wider."]}, "run_times": {"this_property": ["r²SCAN single point with band energies, 5 runs (9 atoms, 384 k-points, spin-polarised): from 12 s (bands at 70 k-points) to 33 s (bands at 320 k-points) on 16 vCPUs (AMD EPYC), summing to 1.9 min.", "r²SCAN single point with band energies (9 atoms, 384 k-points, bands at 1 k-point, spin-polarised): 38 s on 4 vCPUs (Intel Xeon).", "BoltzTraP2, band interpolation and Boltzmann transport (9 atoms, 9 bands, 419 irreducible k-points): 15 s on 4 vCPUs (AMD EPYC).", "Together these used 35 vCPU-minutes."]}}